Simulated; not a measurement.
{"property": "how strain changes a point defect's energies", "host": "zinc-blende InP", "formula": "InP", "defect": "O on a site of P paired with Si on a site of In", "symbol": "O_P–Si_In", "method": "Plane-wave PAW DFT, in a supercell of 256 sites with one k-point away from Γ, Gaussian smearing of 0.01 eV and no symmetry, at 0 K and without vibrations, dispersion or spin–orbit coupling. Each charge starts from its own lowest site, structure and spin, which a search of many sites, rebonded shapes and random moves had found in r²SCAN and HSE06, without strain and with an older build. Other low shapes or spins were tried again here, and any that came lower was taken. HSE06 relaxed the atoms to 0.005 eV/Å without strain, and to 0.01 at each strain of the series. DD-r²SCAN and r²SCAN each moved the atoms again, without strain. Each method has its own lattice and elastic constants, and its cutoff's middle is 510 eV in HSE06, 570 eV in DD-r²SCAN and 570 eV in r²SCAN. DD-r²SCAN is a dielectric-dependent global hybrid on r²SCAN, whose 10.3% of exact exchange is the inverse of r²SCAN's optical permittivity. Each relaxed cell was searched for lower electronic states. A strained one starts from the unstrained structure and magnetic order, so another form may come lower under strain. Dipoles come from the stress less the perfect supercell's, averaged over the defect's own symmetry. Charged formation energies have Kumagai and Oba's correction, with r²SCAN's static permittivity and its slope in the strain. Their dipoles take the band edge's own slope, in place of the program's estimated offset.", "known_error": "Against measurements, and as a share of their mean size, HSE06 missed the volumes of 12 dopants in Si, Ge, GaAs and diamond by 20% on average, the pressure shifts of 16 levels in Si, Ge, GaAs and InP by 19%, and the traceless dipoles of 6 defects in Si and diamond by 26%, with every clear sign right. Most of those levels' shifts are largely the band's own. No other host was checked, and so no oxide or nitride.", "definitions": "Strain and stress are positive in tension. The conventional cell's a lies along x and its b in the plane of x and y, and tensors are listed as xx, yy, zz, yz, xz and xy. The elastic dipole is minus the formation energy's slope in the strain, with the atoms' chemical potentials fixed. The relaxation volume is that energy's slope in the pressure, where 1 Å³ is 6.24 meV/GPa. It's the crystal's change of volume at a fixed number of sites. An atom's listed neighbours are only its nearest, and may leave out bonds that are over about a tenth longer. A charged defect's values depend on where its electrons go, and have the Fermi level tied to the valence band's top unless they name the conduction band. Where a strain splits either edge, dipoles and slopes take its mean, while the series takes the highest valence state and the lowest conduction one. Under biaxial strain the crystal is a film on the named plane with a free face, and under uniaxial stress a bar along the named direction with free sides, both by linear elasticity. Slopes are for the printed orientation under each equivalent plane or direction. The series takes at each sign the one that lowers the energy most, as if the defect could turn. Each charge is oriented and turned by itself, so the difference of two charges' printed slopes needn't be a level's.", "notes": [], "host_crystal": {"space_group": "F-43m", "a_b_c_Å": {"HSE06": [5.902, 5.902, 5.902], "DD-r²SCAN": [5.892, 5.892, 5.892], "r²SCAN": [5.907, 5.907, 5.907]}, "volume_per_atom_Å3": {"HSE06": 25.7, "DD-r²SCAN": 25.57, "r²SCAN": 25.76}, "bulk_modulus_GPa": {"HSE06": 69, "DD-r²SCAN": 71, "r²SCAN": 68}, "elastic_constants_in_HSE06_GPa": {"C11": 100, "C12": 54, "C44": 47}, "band_gap_eV": {"HSE06": 1.36, "DD-r²SCAN": 1.53, "r²SCAN": 1.03}, "gap_under_pressure_meV_per_GPa": {"HSE06": 88.6, "DD-r²SCAN": 87.6, "r²SCAN": 85.4}, "dipole_to_add_per_unit_charge_for_the_conduction_band_in_HSE06_eV": [6.1, 6.1, 6.1, 0.0, 0.0, 0.0]}, "states": [{"charge": 2, "net_spin_μB": 0, "structure_in_HSE06": {"point_group_within_0.04_Å": "m", "in_words": "One Si has 1 O at 1.62 Å and 3 P at 2.31 to 2.39 Å, and lies 0.27 Å from a site of In, which in the perfect crystal has 4 neighbours at a mean 2.56 Å. One O has 1 Si at 1.62 Å and 1 In at 2.25 Å, and lies 0.96 Å from a site of P, which in the perfect crystal has 4 neighbours at a mean 2.56 Å. The host's other largest moves are In by 0.49 Å, In by 0.49 Å, P by 0.43 Å and In by 0.34 Å.", "nearest_atoms_Å": ["Si 0.52 -0.35 -0.52", "O -0.52 0.35 0.52", "In -2.03 -0.34 2.03", "P -0.65 -1.65 -2.03", "P 2.03 -1.65 0.65", "P 1.90 1.02 -1.90", "In -2.54 2.98 -0.97", "In 0.97 2.99 2.54"]}, "Bader_charges_and_volumes_in_HSE06": "Si +2.38 e and 8.2 Å³; O -1.56 e and 22.3 Å³; the perfect host's In +0.99 e and 21.4 Å³; the perfect host's P -0.99 e and 30.0 Å³", "elastic_dipole_eV": {"HSE06": [-6.4, -1.6, -6.4, 1.8, 3.7, -1.8], "DD-r²SCAN": [-6.9, -2.3, -6.9, 1.8, 3.5, -1.8], "r²SCAN": [-6.7, -2.2, -6.7, 1.7, 3.3, -1.7]}, "relaxation_volume_Å3": {"HSE06": -11.1, "DD-r²SCAN": -12.1, "r²SCAN": -12.2}, "relaxation_volume_with_the_Fermi_level_at_the_conduction_band_Å3": {"HSE06": 17.3, "DD-r²SCAN": 16.0, "r²SCAN": 15.2}, "slopes_of_the_formation_energy": {"meV_per_%_of_biaxial_strain": {"(0 0 1), (1 0 0)": {"HSE06": 11, "DD-r²SCAN": 16, "r²SCAN": 16}, "(0 1 0)": {"HSE06": 111, "DD-r²SCAN": 114, "r²SCAN": 109}}, "meV_per_%_of_strain_under_uniaxial_stress": {"[1 1 0], [0 1 -1]": {"HSE06": 24, "DD-r²SCAN": 26, "r²SCAN": 25}, "[1 -1 0], [0 1 1]": {"HSE06": -13, "DD-r²SCAN": -10, "r²SCAN": -9}, "[1 0 -1]": {"HSE06": 92, "DD-r²SCAN": 92, "r²SCAN": 87}, "[1 0 1]": {"HSE06": 18, "DD-r²SCAN": 21, "r²SCAN": 21}}}}, {"charge": 0, "net_spin_μB": 0, "structure_in_HSE06": {"point_group_within_0.04_Å": "m", "in_words": "One Si has 1 O at 1.61 Å and 2 P at 2.29 Å, and lies 0.31 Å from a site of In, which in the perfect crystal has 4 neighbours at a mean 2.56 Å. One O lies between the sites, with 1 Si at 1.61 Å and 1 In at 2.23 Å. A site of P, which in the perfect crystal has 4 neighbours at a mean 2.56 Å, is empty, with 2 In at 2.16 Å, 1 In at 2.37 Å and 1 Si at 2.57 Å from its middle. The host's other largest moves are In by 0.56 Å, In by 0.56 Å, P by 0.46 Å and In by 0.34 Å.", "nearest_atoms_Å": ["Si 0.80 -0.78 -0.80", "O -0.25 -0.17 0.25", "In -1.67 2.48 -0.51", "In 0.51 2.48 1.67", "In -1.79 -0.63 1.79", "P -0.40 -2.00 -2.32", "P 2.32 -2.00 0.40", "P 2.13 0.72 -2.13"]}, "Bader_charges_and_volumes_in_HSE06": "Si +2.40 e and 8.0 Å³; O -1.58 e and 18.1 Å³", "elastic_dipole_eV": {"HSE06": [-17.8, -7.4, -17.8, 3.3, -2.1, -3.3], "DD-r²SCAN": [-18.3, -7.9, -18.3, 3.3, -2.2, -3.3], "r²SCAN": [-17.7, -7.9, -17.7, 3.3, -2.1, -3.3]}, "relaxation_volume_Å3": {"HSE06": -33.2, "DD-r²SCAN": -33.4, "r²SCAN": -33.8}, "slopes_of_the_formation_energy": {"meV_per_%_of_biaxial_strain": {"(0 0 1), (1 0 0)": {"HSE06": 62, "DD-r²SCAN": 62, "r²SCAN": 62}, "(0 1 0)": {"HSE06": 277, "DD-r²SCAN": 281, "r²SCAN": 267}}, "meV_per_%_of_strain_under_uniaxial_stress": {"[1 1 0], [0 1 -1]": {"HSE06": 64, "DD-r²SCAN": 64, "r²SCAN": 64}, "[1 -1 0], [0 1 1]": {"HSE06": -3, "DD-r²SCAN": -3, "r²SCAN": -2}, "[1 0 -1]": {"HSE06": 116, "DD-r²SCAN": 117, "r²SCAN": 111}, "[1 0 1]": {"HSE06": 158, "DD-r²SCAN": 161, "r²SCAN": 154}}}}], "levels": [{"transition": "(+2/0)", "above_the_valence_band_eV": {"HSE06": 0.76, "DD-r²SCAN": 0.71, "r²SCAN": 0.45}, "growth_of_its_distance_from_the_valence_band_meV_per_GPa": {"HSE06": -69, "DD-r²SCAN": -66, "r²SCAN": -67}, "growth_of_its_distance_from_the_conduction_band_meV_per_GPa": {"HSE06": 158, "DD-r²SCAN": 154, "r²SCAN": 153}}], "agreement_of_the_methods": "Each of the defect's volumes and slopes has 3 methods. Of the 16 that aren't close to zero, they agree on every sign, and their range is a median 5% of the largest size. They agree on the order of the charges' volumes.", "series_in_HSE06": {"hydrostatic_pressure": {"volume_change_%": [-1.5, 0.0, 1.5], "pressure_GPa": [1.08, 0.0, -1.0], "band_gap_eV": [1.456, 1.364, 1.272], "charge_+2": {"change_in_formation_energy_meV": [-78, 0, 64], "the_same_at_the_conduction_band_meV": [106, 0, -120], "mean_distance_from_Si_to_its_1_nearest_O_Å": [1.62, 1.617, 1.615], "mean_distance_from_O_to_its_1_nearest_Si_Å": [1.62, 1.617, 1.615]}, "charge_0": {"change_in_formation_energy_meV": [-224, 0, 207], "mean_distance_from_Si_to_its_1_nearest_O_Å": [1.606, 1.606, 1.606], "mean_distance_from_O_to_its_1_nearest_Si_Å": [1.606, 1.606, 1.606]}, "(+2/0)_above_the_valence_band_eV": [0.69, 0.763, 0.834]}, "biaxial_strain_on_(0 0 1)_unless_another_is_named": {"strain_%": [-2.0, -1.0, 0.0, 1.0, 2.0], "stress_GPa": [-2.05, -0.99, 0.0, 0.94, 1.82], "volume_change_per_unit_strain": 0.93, "band_gap_eV": [1.398, 1.384, 1.364, 1.24, 1.119], "rise_of_the_valence_top_beyond_its_mean_slope_meV": [75, 36, 0, 66, 127], "what_spin–orbit_coupling_would_add_to_that_rise_meV": [-3, -2, 0, -21, -28], "charge_+2": {"plane": ["(0 1 0)", "(0 1 0)", null, "(0 0 1)", "(0 0 1)"], "change_in_formation_energy_meV": [-99, -46, 0, 135, 249], "the_same_at_the_conduction_band_meV": [-31, -6, 0, -113, -241], "mean_distance_from_Si_to_its_1_nearest_O_Å": [1.617, 1.617, 1.617, 1.615, 1.614], "mean_distance_from_O_to_its_1_nearest_Si_Å": [1.617, 1.617, 1.617, 1.615, 1.614]}, "charge_0": {"plane": ["(0 1 0)", "(0 1 0)", null, "(0 0 1)", "(0 0 1)"], "change_in_formation_energy_meV": [-590, -286, 0, 58, 109], "mean_distance_from_Si_to_its_1_nearest_O_Å": [1.603, 1.604, 1.606, 1.605, 1.604], "mean_distance_from_O_to_its_1_nearest_Si_Å": [1.603, 1.604, 1.606, 1.605, 1.604]}, "(+2/0)_above_the_valence_band_eV": [0.517, 0.643, 0.763, 0.724, 0.693]}, "uniaxial_stress_along_[1 1 0]_unless_another_is_named": {"strain_%": [-1.0, 0.0, 1.0], "stress_GPa": [-0.97, 0.0, 0.94], "volume_change_per_unit_strain": 0.46, "band_gap_eV": [1.339, 1.364, 1.302], "rise_of_the_valence_top_beyond_its_mean_slope_meV": [51, 0, 32], "what_spin–orbit_coupling_would_add_to_that_rise_meV": [-18, 0, -8], "charge_+2": {"direction": ["[1 0 -1]", null, "[1 -1 0]"], "change_in_formation_energy_meV": [10, 0, 47], "the_same_at_the_conduction_band_meV": [-41, 0, -77], "mean_distance_from_Si_to_its_1_nearest_O_Å": [1.617, 1.617, 1.616], "mean_distance_from_O_to_its_1_nearest_Si_Å": [1.617, 1.617, 1.616]}, "charge_0": {"direction": ["[1 0 1]", null, "[1 -1 0]"], "change_in_formation_energy_meV": [-162, 0, -6], "mean_distance_from_Si_to_its_1_nearest_O_Å": [1.605, 1.606, 1.605], "mean_distance_from_O_to_its_1_nearest_Si_Å": [1.605, 1.606, 1.605]}, "(+2/0)_above_the_valence_band_eV": [0.677, 0.763, 0.737]}}, "run_times": ["HSE06 relaxation and search for lower states of the perfect supercell, in the DFT code (256 atoms): 87 s on one H200.", "HSE06 relaxation and search for lower states, in the DFT code, 2 runs (256 atoms): 115 to 116 s each on one H100.", "HSE06 relaxations and searches for lower states under strain of the perfect supercell, in the DFT code, 6 runs (256 atoms): 165 to 314 s each on one H200.", "HSE06 relaxations and searches for lower states under strain, in the DFT code, 2 runs (256 atoms): 844 to 864 s each on one H100.", "r²SCAN relaxation and search for lower states of the perfect supercell, in the DFT code (256 atoms): 238 s on 32 vCPUs (AMD EPYC).", "r²SCAN relaxation, in the DFT code, 2 runs (256 atoms): 373 to 782 s each on 16 vCPUs (AMD EPYC 9755).", "DD-r²SCAN relaxation and search for lower states of the perfect supercell, in the DFT code (256 atoms): 119 s on one H200.", "DD-r²SCAN relaxation and search for lower states, in the DFT code, 2 runs (256 atoms): 148 to 150 s each on one H100.", "r²SCAN relaxation and search for lower states, in the DFT code, 2 runs (256 atoms): 513 to 573 s each on 32 vCPUs (AMD EPYC 9755)."]}